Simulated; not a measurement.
{"film": "amorphous In–Sn oxide (In:Sn = 9:1)", "defect": "an oxygen vacancy", "series": "Oxygen vacancies in amorphous In–Sn oxide (In:Sn = 9:1), from site to site", "method": "Plane-wave PAW DFT in our DFT code, at the one k-point (¼, ¼, ¼) and at the film's own fixed lattice. r²SCAN found the structures, with the middle of a smooth cutoff at 330 eV in the searches and then at 540 eV. HSE06, DD-PBE0 and HISS are single points at those structures, at 510 eV. DD-PBE0 has 1/ε∞ = 0.242 of exact exchange, by the film's calculated ε∞, and HISS is a double range-separated hybrid. An even number of electrons was relaxed without spin, and then tested for a lower magnetic state in r²SCAN, but in the hybrids only at saddles with a narrow gap. \"HSE06, relaxed\" is no single point, but has each structure converged again in HSE06. At each charge DFT relaxed starting structures about the site, and for a full shell that stayed there a learned potential proposed more. The lowest form at the site was taken, which needn't be the lowest in the cell. Where hops were searched, it then settled, step by step, into any lower minimum that it reaches with its electrons kept, either over less than 0.2 eV or, if that minimum is no hop away, by a way no higher than its lowest hop. Values are for the settled form unless they say otherwise. A vacancy lies at that O site of the perfect film which is left over when all O are matched to those by the least movement, so it can move while trapped electrons stay on some of the same metals. An ionised one often settles at another site, and its main level then includes that move. Annealing, which wasn't done, would let an ionised one find lower sites and the glass close up further about it, and so raise its levels. Where no other start held two electrons, some moved metals or an O by 1 to 3 Å to make room for them, and how fast such a form arises is unknown. A hop moves an O or H by over 1.5 Å to another site, or changes what an H is bonded to. It keeps any trapped electrons at every minimum and saddle on its way, and in r²SCAN has a barrier back of at least 0.15 eV. Its barrier is r²SCAN's highest saddle over the start, with no zero-point energy or correction for images. Where it has several, those within 0.1 eV of that one were tested too, and some lower ones, as where its prefactor is large. Its rate adds the waiting time over any of them that lengthens the wait by a quarter or more in some method. An untested one may still be the slowest. A rate is along that one way, and counts no time in any minimum but the start. A hop's end may fall further. A single hop may be undone, so these aren't the activation energies of diffusion. Climbing-image nudged elastic bands (NEBs) ran towards the likeliest neighbouring minima. A saddle was sought at each hump, and any that converged was relaxed down both sides, until saddles, or NEBs with no hump, joined the two ends, or a few rounds had run. The lowest hops found are given, with each sort of end in turn. Rates are from harmonic transition-state theory with quantum modes and no thermal expansion, times Skodje and Truhlar's tunnelling factor for a parabolic barrier. A prefactor is one saddle's rate divided by exp(−barrier/kT), so it includes the zero-point energy, which the barrier leaves out. Every method's rate has r²SCAN's prefactor, in which any other mode within 15 cm⁻¹ of zero counts as 15. The modes are the whole cell's, at the lower cutoff. Structures and charges are r²SCAN's. A metal counts as bonded to O and to H within 2.65 and 2.45 Å for In and 2.6 and 2.35 Å for Sn. A bond to O is broken or made if it passes that by 0.15 Å on both sides. Coordinates are in Å from the O, the vacant site, the H or the middle of two H.", "film's_making": "The film is modelled by 6 cubic and periodic cells of 153 atoms, with no surface and no hydrogen of their own. They're fully oxidised (In at +3, Sn at +4), so no cation dopes them, and they have no carriers. A learned potential cooled each from a melt, at 30 K/ps from 1,900 to 700 K, at no pressure. Its cations began mixed at random, and cells so small can't show whether they would separate. 6 more of this film's cells were dropped for beginning to crystallise. r²SCAN relaxed the cells to zero pressure, though a cube keeps a shear stress, mostly of 1 to 2 GPa, and aged them: it put a vacancy (neutral, and +2) or a proton at each O, or a hydride beside each metal atom, relaxed, undid that and relaxed again, and kept forms that were over 0.04 eV lower with no O–O or metal–metal bond. A wider search can still find lower ones. A sputtered or ALD film isn't made so, and its structure may differ.", "known_errors": "A random sample of defects was repeated, across some tens of amorphous oxides of In or Sn with various other cations. At the same structures, 55 r²SCAN barriers differed in VASP by 0.04 eV (root mean square; 5% of their mean). Against the RPA at the same structures, 227 barriers differed by 14% of their mean in r²SCAN, 8% in HSE06, 7% in DD-PBE0 and 18% in HISS (root mean squares). On average r²SCAN's were 7% lower, and HISS's 7% higher. The following tests are of the same methods in amorphous In–Ga–Zn oxides, and not in this film. At 34 sites r²SCAN's search was repeated with twice the effort and another seed. Of their 50 lowest barriers, 37 stayed within 0.05 eV. The rest moved by a median of 24%, and three several-fold, mostly as the defect began in another form. At the full cutoff and with opposite finite differences, 12 hops' r²SCAN prefactors moved by 0.08 of a decade (root mean square; 20%), but the harmonic approximation itself wasn't tested. Converged again in cells eight times as large, in r²SCAN at the lower cutoff, 61 barriers moved by 0.10 eV (root mean square; 12% of their mean), and most where the defect rearranges the film widely. Nine more had saddles whose filled level lay over r²SCAN's conduction edge or within 0.3 eV of it, and at least four of those ionised. Even with their electrons kept at the defect, the nine fell by 25% on average (17% in HSE06 at those structures), and two by over 75%. ", "lab_check": "Nothing that this method gives for defects in this film has been checked against measurements. Against six measured amorphous oxides with Sn or Mg, HSE06's gaps were on average 31% too narrow, and HISS's and DD-PBE0's 12 and 15% off (root mean squares). What follows is of the same method in oxides of In, Ga and Zn alone. We found no measured barrier or rate that is known to be this defect's, so these values are unchecked. Models of films' anneals and transistors' drift that were built on like calculations have missed their tests against measurements.", "cell": {"atoms": "In54 Sn6 O93", "side_Å": 12.59, "film's_density_g/cm³": 6.94}, "site": "cell 2, site 70 (In3Sn), an O that was chosen at random, apart from its cell's others", "charges": [{"charge": "+2", "start": {"vacant_O_site_in_the_perfect_film": {"its_metals_(and_how_many_O_each_has)": "Sn at 2.12 Å (6 O), In at 2.16 Å (6 O), In at 2.39 Å (6 O), In at 2.54 Å (6 O)", "Bader_charge_e": -1.32, "electron's_potential_energy_over_the_mean_at_O_eV": -0.12}}, "search": "21 relaxations at neighbouring places, 54 NEBs and 52 saddles", "hops": [{"hop": "the vacancy moves", "saddles_on_the_way": 3, "at_the_highest": "a rearrangement on the way", "film's_change": {"furthest_move": "O by 1.97 Å", "move_over_0.5_Å": "6 O", "bonds_broken": "3 In–O and 2 Sn–O", "bonds_made": "3 In–O and 1 Sn–O"}, "saddle": {"its_unstable_mode_moves_most": "O", "moving_O's_metals": "In at 2.07 Å (5 O), In at 2.10 Å (6 O), In at 2.31 Å (6 O)", "atoms_within_3.5_Å_of_the_moving_O_xyz": "O 0.00 0.00 0.00; In 1.49 1.13 0.90; In -1.63 1.27 -0.35; In 0.46 -0.34 -2.24; O -1.89 -0.64 -1.53; O 0.85 -2.14 -1.31; In -0.98 -2.44 -0.41; O -0.22 2.60 0.58; O 2.38 -0.73 1.32; In -0.75 -0.93 2.68; O -1.90 -2.05 1.39; O 2.47 0.41 -2.28; O -2.97 0.98 1.31; O -0.81 1.12 3.19", "imaginary_wavenumber_cm⁻¹": 92}, "end": {"metals_about_the_emptied_site": "In3Sn"}, "end_over_the_start_eV": {"r²SCAN": 0.11, "HSE06": 0.13, "DD-PBE0": 0.13, "HISS": 0.13, "HSE06, relaxed": 0.16}, "barrier_eV": {"r²SCAN": 1.28, "HSE06": 1.28, "DD-PBE0": 1.28, "HISS": 1.36, "HSE06, relaxed": 1.32}, "barrier's_range_across_methods": {"eV": 0.08, "percent_of_their_mean": 6}, "repeats": [{"method": "Exact exchange with RPA correlation in our DFT code, on r²SCAN's orbitals, with a screening cutoff of 200 eV and at the same k-point and structures. The program warns of so coarse a mesh, but in one InGaZnO₄ cell a 2×2×2 one moved a level and two barriers by under 0.01 eV (about 1% of a barrier).", "barrier_eV": 1.27}], "zero-point_change_eV": 0.0, "rates": {"100 °C": {"prefactor_THz": 6.9, "log10_of_the_rate_per_second": {"r²SCAN": -4.5, "HSE06": -4.5, "DD-PBE0": -4.5, "HISS": -5.6, "HSE06, relaxed": -4.9}, "range_in_decades": 1.1}, "250 °C": {"prefactor_THz": 7.2, "log10_of_the_rate_per_second": {"r²SCAN": 0.5, "HSE06": 0.5, "DD-PBE0": 0.5, "HISS": -0.3, "HSE06, relaxed": 0.2}, "range_in_decades": 0.8}, "400 °C": {"prefactor_THz": 7.4, "log10_of_the_rate_per_second": {"r²SCAN": 3.3, "HSE06": 3.3, "DD-PBE0": 3.2, "HISS": 2.6, "HSE06, relaxed": 3.0}, "range_in_decades": 0.6}}}, {"hop": "the vacancy moves", "saddles_on_the_way": 3, "at_the_highest": "a rearrangement on the way", "film's_change": {"furthest_move": "O by 3.50 Å", "move_over_0.5_Å": "11 O and 2 In", "bonds_broken": "10 In–O and 2 Sn–O", "bonds_made": "12 In–O and 2 Sn–O"}, "saddle": {"its_unstable_mode_moves_most": "O", "moving_O's_metals": "In at 2.08 Å (5 O), In at 2.11 Å (6 O), In at 2.37 Å (6 O), In at 2.64 Å (6 O)", "atoms_within_3.5_Å_of_the_moving_O_xyz": "O 0.00 0.00 0.00; In 1.51 1.18 0.82; In -1.66 1.23 -0.41; In 0.55 -0.33 -2.29; O -1.89 -0.61 -1.60; In -0.97 -2.41 -0.48; O 0.88 -2.13 -1.34; O -0.28 2.59 0.60; O 2.40 -0.69 1.25; In -0.72 -0.84 2.59; O -1.88 -2.00 1.33; O -2.98 1.03 1.24; O -0.79 1.21 3.17", "imaginary_wavenumber_cm⁻¹": 130}, "end": {"metals_about_the_emptied_site": "In3"}, "end_over_the_start_eV": {"r²SCAN": -0.95, "HSE06": -0.84, "DD-PBE0": -0.85, "HISS": -0.78, "HSE06, relaxed": -0.82}, "barrier_eV": {"r²SCAN": 1.37, "HSE06": 1.33, "DD-PBE0": 1.34, "HISS": 1.36, "HSE06, relaxed": 1.35}, "barrier's_range_across_methods": {"eV": 0.04, "percent_of_their_mean": 3}, "zero-point_change_eV": 0.01, "other_saddles_that_slow_it": [{"over_r²SCAN's_highest_eV": {"r²SCAN": -0.09, "HSE06": -0.05, "DD-PBE0": -0.05, "HISS": 0.0}, "imaginary_wavenumber_cm⁻¹": 92, "zero-point_change_eV": 0.0, "prefactor_THz": {"100 °C": 6.9, "250 °C": 7.2, "400 °C": 7.4}}], "rates": {"100 °C": {"prefactor_THz": 14.0, "log10_of_the_rate_per_second": {"r²SCAN": -5.5, "HSE06": -5.0, "DD-PBE0": -5.0, "HISS": -5.8, "HSE06, relaxed": -5.3}, "range_in_decades": 0.8}, "250 °C": {"prefactor_THz": 15.0, "log10_of_the_rate_per_second": {"r²SCAN": -0.2, "HSE06": 0.1, "DD-PBE0": 0.1, "HISS": -0.4, "HSE06, relaxed": -0.1}, "range_in_decades": 0.6}, "400 °C": {"prefactor_THz": 16.0, "log10_of_the_rate_per_second": {"r²SCAN": 2.8, "HSE06": 3.0, "DD-PBE0": 2.9, "HISS": 2.5, "HSE06, relaxed": 2.8}, "range_in_decades": 0.5}}, "notes": ["Its rates count the other saddle given too, while the barrier and the prefactor beside them are those of r²SCAN's highest alone. A height over it is from single points at both saddles, as the search left them, with spin tested only at a narrow gap. Relaxed HSE06 takes HSE06's."]}, {"hop": "the vacancy moves", "saddles_on_the_way": 5, "film's_change": {"furthest_move": "O by 2.25 Å", "move_over_0.5_Å": "9 O and 4 In", "bonds_broken": "7 In–O and 2 Sn–O", "bonds_made": "6 In–O and 1 Sn–O"}, "saddle": {"its_unstable_mode_moves_most": "O", "moving_O's_metals": "Sn at 1.96 Å (5 O), In at 2.09 Å (6 O)", "atoms_within_3.5_Å_of_the_moving_O_xyz": "O 0.00 0.00 0.00; Sn -1.88 0.54 -0.13; In 1.68 -0.35 1.19; O -0.24 -2.37 -1.23; O 0.95 1.60 1.95; O -1.40 2.39 0.54; O -1.84 0.62 -2.12; O 2.90 -0.67 -0.76; In 0.02 1.28 -2.82; O 1.37 -2.44 1.38; In 0.77 3.02 0.35; In 1.63 -1.78 -2.03; In -1.23 1.41 2.65; O -3.16 -1.02 -0.17; In -0.46 -3.25 0.71; O -2.92 0.48 1.79; O 0.42 -0.68 -3.38", "imaginary_wavenumber_cm⁻¹": 102}, "end": {"metals_about_the_emptied_site": "In3Sn"}, "end_over_the_start_eV": {"r²SCAN": 0.5, "HSE06": 0.54, "DD-PBE0": 0.53, "HISS": 0.61, "HSE06, relaxed": 0.51}, "barrier_eV": {"r²SCAN": 1.46, "HSE06": 1.44, "DD-PBE0": 1.45, "HISS": 1.49, "HSE06, relaxed": 1.45}, "barrier's_range_across_methods": {"eV": 0.04, "percent_of_their_mean": 3}, "zero-point_change_eV": -0.01, "other_saddles_that_slow_it": [{"over_r²SCAN's_highest_eV": {"r²SCAN": 0.0, "HSE06": 0.08, "DD-PBE0": 0.07, "HISS": 0.17}, "imaginary_wavenumber_cm⁻¹": 70, "zero-point_change_eV": -0.03, "prefactor_THz": {"100 °C": 26.0, "250 °C": 24.0, "400 °C": 24.0}}], "rates": {"100 °C": {"prefactor_THz": 11.0, "log10_of_the_rate_per_second": {"r²SCAN": -6.8, "HSE06": -7.3, "DD-PBE0": -7.2, "HISS": -9.0, "HSE06, relaxed": -7.3}, "range_in_decades": 2.2}, "250 °C": {"prefactor_THz": 11.0, "log10_of_the_rate_per_second": {"r²SCAN": -1.2, "HSE06": -1.4, "DD-PBE0": -1.4, "HISS": -2.6, "HSE06, relaxed": -1.5}, "range_in_decades": 1.4}, "400 °C": {"prefactor_THz": 11.0, "log10_of_the_rate_per_second": {"r²SCAN": 2.0, "HSE06": 1.8, "DD-PBE0": 1.8, "HISS": 0.9, "HSE06, relaxed": 1.8}, "range_in_decades": 1.0}}, "notes": ["Its rates count the other saddle given too, while the barrier and the prefactor beside them are those of r²SCAN's highest alone. A height over it is from single points at both saddles, as the search left them, with spin tested only at a narrow gap. Relaxed HSE06 takes HSE06's."]}]}, {"charge": "0", "start": {"vacant_O_site_in_the_perfect_film": {"its_metals_(and_how_many_O_each_has)": "Sn at 2.12 Å (6 O), In at 2.16 Å (6 O), In at 2.39 Å (6 O), In at 2.54 Å (6 O)", "Bader_charge_e": -1.32, "electron's_potential_energy_over_the_mean_at_O_eV": -0.12}, "trapped_electrons": {"of_the_highest_filled_level": "In with 5 O has 16% (and gains 0.51 e), Sn with 5 O has 7% (and gains 0.31 e)", "closest_of_those_metals": "In–Sn at 3.29 Å, against 3.26 in the perfect film"}}, "search": "15 relaxations at neighbouring places, 10 NEBs and 11 saddles", "ionising": "It can give electrons to the conduction band. In r²SCAN the lowest such way found has its top 0.04 eV over the start. That is only an upper bound, and has no rate, since the band lies well over its true edge at this k-point.", "hops": "None with a converged saddle and its electrons trapped all the way was found within about 3.5 eV, which doesn't show that there is none.", "notes": ["The search went on past any minimum in which its electrons stayed on the same two metals, or in the same lone pair of a Sn, Sb or Ge, and counted that as its own site."]}], "note_on_the_runs": "A run of rough relaxations has up to four, with the time of all and the steps of the longest.", "run_times": ["rough r²SCAN relaxations of a search, in our DFT code, 11 runs (152 atoms): 405 to 1,134 s each on 4 vCPUs (AMD EPYC, Intel Xeon).", "rough r²SCAN bands, with their saddles and descents, in our DFT code, 64 runs (152 atoms): 178 to 6,010 s each on 4 vCPUs (AMD EPYC, Intel Xeon).", "r²SCAN saddle search and single point, in our DFT code, 4 runs (152 atoms): 251 to 639 s each on 8 vCPUs (AMD EPYC, Intel Xeon).", "single points in HSE06, DD-PBE0, HISS, with the search for lower states, in our DFT code, 6 runs (152 atoms): 40 to 60 s each on one H100.", "HSE06 saddle search and single point, in our DFT code, 3 runs (152 atoms): 30 to 37 s each on one H100.", "r²SCAN relaxation and single point, in our DFT code, 3 runs (152 atoms): 192 to 465 s each on 8 vCPUs (AMD EPYC, Intel Xeon).", "HSE06 relaxation and single point, in our DFT code, 3 runs (152 atoms): 21 to 30 s each on one H100.", "the whole cell's rough r²SCAN force constants, by finite differences, in our DFT code, 5 runs (152 atoms): 160 to 205 s each on one H100.", "single point with r²SCAN, then the RPA, in our DFT code, 2 runs (152 atoms): 77 to 81 s each on one H100.", "single points in r²SCAN, HSE06, DD-PBE0, HISS, with the search for lower states, in our DFT code, 4 runs (152 atoms): 37 to 39 s each on one H100."]}